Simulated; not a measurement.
{"material": "P-3m1 La₂O₃(01-11) on P6₃/mmc YCuO₂(10-10)", "family": "junctions of semiconductors and insulators", "design": {"substrate": "YCuO2", "film": "La2O3", "fit": 1}, "method": "One abrupt interface between two stoichiometric slabs in vacuum, at 0 K, with the film strained to the substrate. Indices are on the axes of each space group's standard setting. Each crystal was relaxed beforehand in r²SCAN+rVV10 in VASP. The learned potential PET-MAD ranked its faces and endings, and with D3 chose the arrangement, and but for magnetic metals and some other magnets set the film's thinning and inner displacements and each slab's far face, which DFT holds as they are. r²SCAN+rVV10 in our DFT code (PAW, 480 eV, dipole correction) relaxed up to 6 Å on each side of the interface, and the same atoms of each slab alone, for up to three pairs of endings. The values are those of the pair with the highest work of separation less the cost of its two cuts, which is the potential's less what the bare slabs gain in DFT. Band edges are those of the unstrained bulk crystals in HSE06, plus any spin–orbit shift from r²SCAN in VASP, lined up by the atoms' potentials in each slab's middle, and followed to the interface along any field there.", "check_against_measurements": {"summary": "The valence offsets were compared with published measurements on 103 pairs, whatever face was measured, and the conduction offsets on 40, many of them derived from measured gaps. They were 0.91 and 0.93 eV off (root mean square). Half of the valence offsets were within 0.38 eV, but 19 missed by over 1 eV, and the worst by 3.9 eV. Sorted afterwards, those with a face that is said to be made neutral by a partly filled plane, or with a warning of a field, did no better than predicting no change, and those with a gap of over 6 eV were about 1.2 eV off. The work and the dipole are unchecked. About a fifth of the library was added after this comparison: most of its magnets, ordered alloys and semimetals, every crystal of over 24 atoms, and those with Pr, Nd or a noble gas.", "properties": {"valence offset": {"bar": "missed, with a mean error in a change of 0.92 eV, against a bar of 0.35 and 1.76 for predicting no change", "least_change_taken_as_resolved": "0.95 eV"}, "conduction offset": {"bar": "missed, with a mean error in a change of 0.70 eV, against a bar of 0.35 and 1.42 for predicting no change", "least_change_taken_as_resolved": "0.95 eV"}}}, "warnings": ["Nothing tests how far the two crystals would react in time, or whether this interface could be grown. Other faces, endings or oxygen contents can give very different values."], "substrate": {"formula": "YCuO2", "space_group": "P6_3/mmc", "lattice_lengths_A": [3.519, 3.519, 11.347], "face": "(10-10)", "cells_in_the_ending": 1, "outer_planes_before_relaxing": "CuO₂, Y₂ at 1.0 Å, CuO₂ at 2.0 Å", "on_the_relaxed_bare_face": "each element's outermost atom lies at a depth of 0.0 Å for O, 0.0 Å for Cu and 0.9 Å for Y", "hse06_gap_eV": 3.93, "r2scan_rvv10_gap_without_spin_orbit_coupling_eV": 2.94, "spin_orbit_coupling_included": true, "bare_ionisation_energy_eV": 5.76, "bare_electron_affinity_eV": 1.83}, "film": {"formula": "La2O3", "space_group": "P-3m1", "lattice_lengths_A": [3.924, 3.924, 6.077], "face": "(01-11)", "cells_in_the_ending": 1, "outer_planes_before_relaxing": "O, LaO at 0.8 Å, La at 1.2 Å, O at 1.9 Å", "on_the_relaxed_bare_face": "each element's outermost atom lies at a depth of 0.0 Å for O and 0.6 Å for La", "note": "The lattice lengths are the unstrained crystal's, and the bare levels the strained film's.", "hse06_gap_eV": 5.27, "r2scan_rvv10_gap_without_spin_orbit_coupling_eV": 4.18, "spin_orbit_coupling_included": true, "bare_ionisation_energy_eV": 6.01, "bare_electron_affinity_eV": 0.74}, "fit": "3 cells of La₂O₃(01-11) on 2 of YCuO₂(10-10), with [11-2-3] along [1-210], in 79.9 Å² and 201 atoms; the film is strained by +1.0% and −3.6% in the plane and +1.2% along its normal", "values": {"valence_offset_eV": -0.85, "conduction_offset_eV": 0.5, "work_of_separation_J_per_m2": 1.09, "shortest_distance_across_A": 2.21, "interface_dipole_eV": -0.6, "alignment": "straddling (type I), with the lower conduction edge in YCuO₂ and the higher valence edge in YCuO₂"}, "standard_errors": {}, "definitions": {"valence_offset_eV": "The film's valence edge less the substrate's.", "conduction_offset_eV": "The film's conduction edge less the substrate's.", "work_of_separation_J_per_m2": "The energy to part the interface into two relaxed slabs, with the film still strained.", "shortest_distance_across_A": "The shortest distance between an atom of the substrate and one of the film.", "interface_dipole_eV": "How far joining raises the film's levels against the substrate's, from where a common vacuum level puts them."}, "search": ["the learned potential PET-MAD, with D3's dispersion, relaxed 32 placings, and has a work of separation of 1.19 J/m² for this one", "YCuO₂ ends, before relaxing and in one cell of its face, in CuO₂, Y₂ at 1.0 Å, CuO₂ at 2.0 Å", "La₂O₃ ends, before relaxing and in one cell of its face, in O, LaO at 0.8 Å, La at 1.2 Å, O at 1.9 Å"], "other_endings": [], "bonding": "shortest distance across 2.21 Å (O–Y, the film's atom first); contacts within 1.17 times their covalent radii and 0.7 Å of both atoms' shortest: O–Y 2.5 per nm² at 2.21–2.23 Å, La–O 6.3 per nm² at 2.54–3.18 Å", "structure": {"cell_A": [[-7.038, 0.0, 0.0], [-3.519, -11.347, 0.0], [0.0, 0.0, 51.2]], "symbols": "Cu O O Y Y Cu O O Cu O O Y Y Cu O O Cu O O Y Y Cu O O Cu O O Y Y Cu O O Cu O O Y Y Cu O O Cu O O Y Y Cu O O Cu O O Y Y Cu O O Cu O O Y Y Cu O O Cu O O Y Y Cu O O Cu O O Y Y Cu O O Cu O O Y Y Cu O O Cu O O Y Y Cu O O O La O La O O La O La O O La O La O O La O La O O La O La O O La O La O O La O La O O La O La O O La O La O O La O La O O La O La O O La O La O O La O La O O La O La O O La O La O O La O La O O La O La O O La O La O O La O La O O La O La O O La O La O", "substrate_atoms": 96, "positions_from_the_learned_potential_A": [[-7.03, -8.51, 6.54], [-7.03, -10.32, 6.51], [-7.04, -6.71, 6.51], [-5.28, -11.17, 7.44], [-5.28, -5.86, 7.44], [-3.52, -2.84, 8.5], [-3.51, -1.03, 8.41], [-3.52, -4.64, 8.41], [-5.28, -8.51, 9.46], [-5.28, -10.32, 9.47], [-5.28, -6.7, 9.47], [-3.52, -0.04, 10.46], [-7.04, -5.63, 10.46], [-5.28, -2.84, 11.48], [-5.28, -1.02, 11.48], [-5.28, -4.65, 11.48], [-7.04, -8.51, 12.49], [-7.04, -10.32, 12.49], [-7.04, -6.7, 12.49], [-1.76, 0.0, 13.51], [-5.28, -5.67, 13.51], [-3.52, -2.84, 14.53], [-3.52, -1.02, 14.53], [-3.52, -4.65, 14.53], [-5.28, -8.51, 15.54], [-5.28, -10.32, 15.54], [-5.28, -6.7, 15.54], [-3.52, 0.0, 16.56], [-7.04, -5.67, 16.56], [-5.28, -2.84, 17.57], [-5.28, -1.02, 17.57], [-5.28, -4.65, 17.57], [-7.03, -8.5, 18.6], [-7.08, -10.31, 18.6], [-6.98, -6.69, 18.61], [-5.32, -11.35, 19.59], [-5.21, -5.67, 19.61], [-3.51, -2.87, 20.64], [-3.62, -1.05, 20.57], [-3.44, -4.69, 20.66], [-5.37, -8.49, 21.62], [-5.4, -10.29, 21.64], [-5.24, -6.69, 21.69], [-3.66, -0.04, 22.48], [-6.86, -5.42, 22.62], [-5.25, -2.63, 23.6], [-5.3, -0.79, 23.81], [-5.05, -4.45, 23.5], [-3.51, -8.51, 6.54], [-3.52, -10.32, 6.51], [-3.52, -6.71, 6.51], [-8.79, -11.17, 7.44], [-8.8, -5.86, 7.44], [-7.04, -2.84, 8.5], [-7.03, -1.03, 8.41], [-7.04, -4.64, 8.41], [-8.8, -8.51, 9.46], [-8.8, -10.32, 9.47], [-8.8, -6.7, 9.47], [-7.04, -0.04, 10.46], [-3.52, -5.63, 10.46], [-1.76, -2.84, 11.48], [-1.76, -1.02, 11.48], [-1.76, -4.65, 11.48], [-3.52, -8.51, 12.49], [-3.52, -10.32, 12.49], [-3.52, -6.7, 12.49], [-5.28, 0.0, 13.51], [-8.8, -5.67, 13.51], [-7.04, -2.84, 14.53], [-7.04, -1.02, 14.53], [-7.04, -4.65, 14.53], [-8.8, -8.51, 15.54], [-8.8, -10.32, 15.54], [-8.8, -6.7, 15.54], [-7.04, 0.0, 16.56], [-3.52, -5.67, 16.56], [-1.76, -2.84, 17.57], [-1.76, -1.02, 17.57], [-1.76, -4.65, 17.57], [-3.53, -8.5, 18.57], [-3.58, -10.31, 18.58], [-3.47, -6.69, 18.6], [-8.88, -11.31, 19.57], [-8.74, -5.68, 19.6], [-7.05, -2.79, 20.64], [-7.1, -0.99, 20.64], [-6.96, -4.6, 20.61], [-8.7, -8.5, 21.6], [-8.93, -10.29, 21.62], [-8.58, -6.7, 21.66], [-0.16, -0.02, 22.73], [-3.36, -5.82, 22.69], [-1.77, -3.02, 23.33], [-1.99, -1.23, 23.28], [-1.59, -4.79, 23.76], [-5.48, -6.46, 44.69], [-4.99, -8.69, 44.09], [-2.58, -7.27, 43.68], [-8.54, -9.66, 43.52], [-6.92, -8.09, 42.86], [-4.48, -8.78, 41.8], [-2.82, -7.23, 41.16], [-8.71, -9.61, 40.96], [-6.43, -8.2, 40.58], [-4.8, -6.63, 39.91], [-9.29, -7.36, 38.83], [-8.83, -9.56, 38.14], [-6.54, -8.16, 37.89], [-4.25, -6.76, 37.63], [-3.78, -8.97, 36.94], [-8.34, -9.7, 35.83], [-6.7, -8.12, 35.14], [-4.41, -6.72, 34.88], [-3.3, -9.11, 34.62], [-8.7, -7.53, 33.94], [-6.22, -8.26, 32.83], [-4.58, -6.68, 32.13], [-3.46, -9.06, 31.88], [-8.21, -7.66, 31.62], [-7.75, -9.87, 30.93], [-4.07, -6.87, 29.86], [-3.53, -9.04, 29.12], [-8.27, -7.65, 29.01], [-6.09, -6.29, 28.63], [-5.47, -8.46, 27.9], [-2.96, -9.06, 26.78], [-8.51, -7.51, 25.86], [-6.32, -6.3, 25.98], [-5.01, -8.5, 25.61], [-3.44, -6.95, 24.62], [-6.66, -10.24, 44.69], [-2.65, -1.12, 44.09], [-3.75, -11.05, 43.68], [-6.19, -2.1, 43.52], [-4.57, -0.53, 42.86], [-2.13, -1.22, 41.8], [-3.99, -11.01, 41.16], [-6.36, -2.04, 40.96], [-4.09, -0.63, 40.58], [-5.97, -10.41, 39.91], [-10.47, -11.14, 38.83], [-6.48, -2.0, 38.14], [-4.19, -0.6, 37.89], [-5.42, -10.55, 37.63], [-1.44, -1.4, 36.94], [-6.0, -2.14, 35.83], [-4.36, -0.56, 35.14], [-5.59, -10.5, 34.88], [-0.95, -1.54, 34.62], [-9.87, -11.31, 33.94], [-3.88, -0.7, 32.83], [-5.75, -10.46, 32.13], [-1.12, -1.5, 31.88], [-5.87, -0.1, 31.62], [-5.4, -2.3, 30.93], [-5.23, -10.56, 29.84], [-1.27, -1.42, 29.15], [-9.48, -11.33, 28.88], [-7.2, -9.92, 28.65], [-3.26, -0.77, 27.95], [-0.68, -1.28, 26.88], [-5.96, -0.03, 26.16], [-7.2, -9.83, 25.83], [-2.53, -0.77, 25.69], [-4.2, -10.62, 24.76], [-4.31, -2.67, 44.69], [-3.82, -4.9, 44.09], [-1.4, -3.49, 43.68], [-7.37, -5.88, 43.52], [-5.74, -4.31, 42.86], [-3.31, -5.0, 41.8], [-1.64, -3.44, 41.16], [-7.54, -5.83, 40.96], [-5.26, -4.41, 40.58], [-3.62, -2.85, 39.91], [-8.12, -3.58, 38.83], [-7.65, -5.78, 38.14], [-5.36, -4.38, 37.89], [-3.08, -2.98, 37.63], [-2.61, -5.18, 36.94], [-7.17, -5.92, 35.83], [-5.53, -4.34, 35.14], [-3.24, -2.94, 34.88], [-2.13, -5.32, 34.62], [-7.52, -3.74, 33.94], [-5.05, -4.48, 32.83], [-3.41, -2.9, 32.13], [-2.29, -5.28, 31.88], [-7.04, -3.88, 31.62], [-6.57, -6.08, 30.93], [-2.86, -3.01, 29.85], [-2.45, -5.28, 29.18], [-7.28, -3.82, 28.74], [-4.86, -2.42, 28.61], [-4.45, -4.71, 28.1], [-2.02, -5.58, 26.89], [-7.48, -3.79, 26.29], [-5.38, -2.61, 26.29], [-4.03, -4.68, 25.8], [-2.52, -3.01, 25.87]], "relaxed_positions_A": [[-7.03, -8.51, 6.54], [-7.03, -10.32, 6.51], [-7.04, -6.71, 6.51], [-5.28, -11.17, 7.44], [-5.28, -5.86, 7.44], [-3.52, -2.84, 8.5], [-3.51, -1.03, 8.41], [-3.52, -4.64, 8.41], [-5.28, -8.51, 9.46], [-5.28, -10.32, 9.47], [-5.28, -6.7, 9.47], [-3.52, -0.04, 10.46], [-7.04, -5.63, 10.46], [-5.28, -2.84, 11.48], [-5.28, -1.02, 11.48], [-5.28, -4.65, 11.48], [-7.04, -8.51, 12.49], [-7.04, -10.32, 12.49], [-7.04, -6.7, 12.49], [-1.76, 0.0, 13.51], [-5.28, -5.67, 13.51], [-3.52, -2.84, 14.53], [-3.52, -1.02, 14.53], [-3.52, -4.65, 14.53], [-5.28, -8.51, 15.54], [-5.28, -10.32, 15.54], [-5.28, -6.7, 15.54], [-3.52, 0.0, 16.56], [-7.04, -5.67, 16.56], [-5.28, -2.84, 17.57], [-5.28, -1.02, 17.57], [-5.28, -4.65, 17.57], [-7.03, -8.5, 18.61], [-7.08, -10.31, 18.58], [-6.97, -6.69, 18.6], [-5.33, -11.35, 19.6], [-5.2, -5.66, 19.62], [-3.51, -2.87, 20.66], [-3.62, -1.04, 20.57], [-3.43, -4.68, 20.65], [-5.35, -8.48, 21.61], [-5.39, -10.28, 21.62], [-5.23, -6.7, 21.68], [-3.66, -0.01, 22.49], [-6.84, -5.42, 22.65], [-5.22, -2.63, 23.59], [-5.29, -0.79, 23.79], [-5.02, -4.45, 23.48], [-3.51, -8.51, 6.54], [-3.52, -10.32, 6.51], [-3.52, -6.71, 6.51], [-8.79, -11.17, 7.44], [-8.8, -5.86, 7.44], [-7.04, -2.84, 8.5], [-7.03, -1.03, 8.41], [-7.04, -4.64, 8.41], [-8.8, -8.51, 9.46], [-8.8, -10.32, 9.47], [-8.8, -6.7, 9.47], [-7.04, -0.04, 10.46], [-3.52, -5.63, 10.46], [-1.76, -2.84, 11.48], [-1.76, -1.02, 11.48], [-1.76, -4.65, 11.48], [-3.52, -8.51, 12.49], [-3.52, -10.32, 12.49], [-3.52, -6.7, 12.49], [-5.28, 0.0, 13.51], [-8.8, -5.67, 13.51], [-7.04, -2.84, 14.53], [-7.04, -1.02, 14.53], [-7.04, -4.65, 14.53], [-8.8, -8.51, 15.54], [-8.8, -10.32, 15.54], [-8.8, -6.7, 15.54], [-7.04, 0.0, 16.56], [-3.52, -5.67, 16.56], [-1.76, -2.84, 17.57], [-1.76, -1.02, 17.57], [-1.76, -4.65, 17.57], [-3.52, -8.5, 18.58], [-3.59, -10.3, 18.56], [-3.46, -6.7, 18.6], [-8.88, -11.32, 19.58], [-8.73, -5.67, 19.62], [-7.05, -2.79, 20.65], [-7.1, -0.99, 20.61], [-6.95, -4.6, 20.61], [-8.71, -8.5, 21.56], [-8.95, -10.28, 21.59], [-8.56, -6.71, 21.64], [-0.16, -0.03, 22.73], [-3.33, -5.85, 22.7], [-1.77, -3.02, 23.34], [-2.0, -1.22, 23.22], [-1.59, -4.8, 23.72], [-5.54, -6.43, 44.72], [-5.05, -8.66, 44.12], [-2.64, -7.25, 43.71], [-8.6, -9.63, 43.55], [-6.98, -8.07, 42.89], [-4.54, -8.76, 41.83], [-2.88, -7.2, 41.19], [-8.77, -9.58, 40.99], [-6.5, -8.17, 40.61], [-4.86, -6.6, 39.94], [-9.36, -7.33, 38.86], [-8.89, -9.53, 38.17], [-6.6, -8.14, 37.92], [-4.31, -6.74, 37.66], [-3.84, -8.94, 36.97], [-8.41, -9.67, 35.86], [-6.77, -8.09, 35.17], [-4.48, -6.7, 34.91], [-3.36, -9.08, 34.65], [-8.76, -7.5, 33.97], [-6.28, -8.23, 32.86], [-4.64, -6.65, 32.16], [-3.53, -9.04, 31.91], [-8.28, -7.64, 31.65], [-7.81, -9.84, 30.96], [-4.09, -6.85, 29.88], [-3.57, -9.03, 29.13], [-8.29, -7.63, 28.95], [-6.1, -6.27, 28.66], [-5.52, -8.44, 27.89], [-2.97, -9.09, 26.81], [-8.49, -7.52, 25.96], [-6.32, -6.3, 25.9], [-5.0, -8.51, 25.61], [-3.41, -6.97, 24.63], [-6.72, -10.21, 44.72], [-2.71, -1.1, 44.12], [-3.81, -11.03, 43.71], [-6.26, -2.07, 43.55], [-4.63, -0.5, 42.89], [-2.2, -1.19, 41.83], [-4.05, -10.98, 41.19], [-6.42, -2.02, 40.99], [-4.15, -0.6, 40.61], [-6.03, -10.39, 39.94], [-10.53, -11.11, 38.86], [-6.54, -1.97, 38.17], [-4.25, -0.57, 37.92], [-5.48, -10.52, 37.66], [-1.5, -1.38, 36.97], [-6.06, -2.11, 35.86], [-4.42, -0.53, 35.17], [-5.65, -10.48, 34.91], [-1.02, -1.51, 34.65], [-9.93, -11.28, 33.97], [-3.94, -0.67, 32.86], [-5.82, -10.44, 32.16], [-1.18, -1.47, 31.91], [-5.93, -0.07, 31.65], [-5.46, -2.28, 30.96], [-5.25, -10.55, 29.86], [-1.29, -1.41, 29.16], [-9.51, -11.33, 28.89], [-7.23, -9.92, 28.67], [-3.28, -0.77, 27.93], [-0.68, -1.31, 26.88], [-5.96, -0.03, 26.16], [-7.21, -9.82, 25.78], [-2.54, -0.77, 25.68], [-4.22, -10.63, 24.74], [-4.37, -2.65, 44.72], [-3.88, -4.88, 44.12], [-1.46, -3.46, 43.71], [-7.43, -5.85, 43.55], [-5.81, -4.29, 42.89], [-3.37, -4.97, 41.83], [-1.71, -3.42, 41.19], [-7.6, -5.8, 40.99], [-5.32, -4.39, 40.61], [-3.68, -2.82, 39.94], [-8.18, -3.55, 38.86], [-7.72, -5.75, 38.17], [-5.43, -4.35, 37.92], [-3.14, -2.96, 37.66], [-2.67, -5.16, 36.97], [-7.23, -5.89, 35.86], [-5.59, -4.31, 35.17], [-3.3, -2.91, 34.91], [-2.19, -5.3, 34.65], [-7.58, -3.72, 33.97], [-5.11, -4.45, 32.86], [-3.47, -2.87, 32.16], [-2.35, -5.25, 31.91], [-7.1, -3.86, 31.65], [-6.63, -6.06, 30.96], [-2.88, -3.0, 29.87], [-2.47, -5.25, 29.2], [-7.27, -3.81, 28.76], [-4.88, -2.41, 28.63], [-4.46, -4.7, 28.09], [-1.99, -5.54, 26.91], [-7.46, -3.78, 26.28], [-5.33, -2.59, 26.25], [-4.0, -4.68, 25.79], [-2.46, -3.02, 25.69]], "largest_force_eV_per_A": 0.073}, "run_times": ["structure search with the learned potential PET-MAD and D3 (201 atoms): 320 s on 16 vCPUs (AMD EPYC).", "r²SCAN+rVV10 potentials and edges of a bulk crystal in our DFT code, 2 runs (5 to 8 atoms): 6 s each on 16 vCPUs (AMD EPYC).", "HSE06 band edges of a bulk crystal in our DFT code, 2 runs (5 to 8 atoms): 7 to 12 s each on 16 vCPUs (AMD EPYC).", "r²SCAN+rVV10 relaxation of a slab in our DFT code, 3 runs (96 to 201 atoms): 86 to 958 s each on 16 vCPUs (AMD EPYC).", "r²SCAN+rVV10 single point of a slab in our DFT code, 3 runs (96 to 201 atoms): 58 to 297 s each on 16 vCPUs (AMD EPYC, Intel Xeon)."]}